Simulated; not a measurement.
{"formula": "Sr(PF6)F", "space_group": "P-1", "property": "elastic stiffness", "method": {"name": "r²SCAN, from the stresses under strains of about 1% with the atoms relaxed, at 0 K", "program": "dft", "known_error": "In our tests of r²SCAN on semiconductors and insulators without moments, the bulk modulus was typically 6% from the measured one (167 crystals), and the shear modulus 4%, mostly too high (57)."}, "notes": ["The constants are the independent ones, in Voigt's notation, with x along a and y in the plane of a and b.", "The first three moduli are a polycrystal's, as Hill's means of Reuss's and Voigt's bounds, and they give the sound speeds and the Debye temperature. The hydrostatic bulk modulus is a single crystal's, in the limit of zero pressure. The minimum conductivity is Cahill's estimate of what vibrations alone would carry in the same solid fully disordered, at high temperature, and isn't the crystal's.", "An elastically stable crystal can still have unstable vibrations.", "The remaining notes are on the crystal's structure and ground state.", "The gap of a halide in r²SCAN is typically 25 to 35% too narrow, by our tests."], "caution": "Some of these results are doubtful; see the notes after them.", "values": {"bulk_modulus_GPa": 34.1, "shear_modulus_GPa": 13.5, "young_modulus_GPa": 35.9, "poisson_ratio": 0.32, "elastically_stable": true, "elastic_constants_GPa": {"C11": 80.9, "C12": 22.6, "C13": 9.0, "C22": 65.8, "C23": 39.2, "C33": 49.6, "C44": 23.7, "C55": 8.8, "C66": 15.1, "C14": 2.9, "C15": 2.6, "C16": 3.8, "C24": 1.3, "C25": 0.3, "C26": 5.6, "C34": -1.4, "C35": -8.6, "C36": 0.0, "C45": 0.7, "C46": 2.3, "C56": 5.1}, "density_g_per_cm3": 3.56, "hydrostatic_bulk_modulus_GPa": 30.7, "bulk_modulus_bounds_GPa": [30.7, 37.5], "shear_modulus_bounds_GPa": [9.2, 17.9], "universal_anisotropy_index": 5.0, "bulk_over_shear_modulus": 2.52, "young_moduli_along_x_y_z_GPa": [72.0, 26.1, 17.1], "linear_compressibilities_along_x_y_z_per_TPa": [9.81, -2.33, 25.1], "longitudinal_sound_speed_km_per_s": 3.83, "transverse_sound_speed_km_per_s": 1.95, "mean_sound_speed_km_per_s": 2.19, "debye_temperature_K": 276, "minimum_lattice_thermal_conductivity_W_per_m_K": 0.78}, "structure": {"cell": {"a": 4.607, "b": 7.026, "c": 7.57, "alpha": 104.43, "beta": 85.76, "gamma": 98.12}, "sites": [["Sr", "2i", 0.2377, 0.3163, 0.3312], ["P", "2i", 0.3371, 0.1857, 0.8135], ["F", "2i", 0.1187, -0.0138, 0.8257], ["F", "2i", 0.2, 0.1795, 0.6202], ["F", "2i", 0.0979, 0.319, 0.9214], ["F", "2i", 0.2556, 0.6031, 0.5882], ["F", "2i", 0.441, 0.619, 0.2031], ["F", "2i", 0.5268, 0.8084, 0.9934], ["F", "2i", 0.4216, -0.0483, 0.2928]], "relaxed_in": "r²SCAN", "starting_structure": "a guess, made by putting other elements into another crystal's structure, and relaxing or resizing it with learned potentials"}, "ground_state": {"method": "r²SCAN", "program": "dft", "energy_above_hull_meV_per_atom": 0, "magnetic_order": "none"}, "notes_on_the_results": {"notes": ["The crystal is so anisotropic that its polycrystal's shear modulus, and what follows from that, is only a rough guide.", "The remaining notes are on the crystal's structure and ground state.", "The crystal's relaxation moved far from the starting structure."]}, "run_times": {"this_property": ["r²SCAN relaxation in a fixed cell for the elastic constants, 13 runs (18 atoms, 80 k-points): from 13 s (5 steps) to 26 s (6 steps) on 16 vCPUs (AMD EPYC), summing to 3.9 min."]}}